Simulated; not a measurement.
{"material": "P2₁ Te₂O₅(001) on P-6m2 InSe(0001)", "family": "junctions of semiconductors and insulators", "design": {"substrate": "InSe P-6m2", "film": "Te2O5", "fit": 1}, "method": "One abrupt interface between two stoichiometric slabs in vacuum, at 0 K, with the film strained to the substrate. The bulk runs that line the slabs up are on that build too, but HSE06's edges are from an earlier one, and keep the places that they have there against the middle of r²SCAN+rVV10's gap. Indices are on the axes of each space group's standard setting. Each crystal was relaxed beforehand in r²SCAN+rVV10 in VASP. The learned potential PET-MAD ranked its faces and endings, and with D3 chose the arrangement, and but for magnetic metals and some other magnets set the film's thinning and inner displacements and each slab's far face, which DFT at first holds as they are. On earlier builds of our DFT code (PAW, 480 eV, dipole correction), r²SCAN+rVV10 first relaxed up to 6 Å on each side of the interface, and the same atoms of each slab alone, for up to three pairs of endings. The reported pair is the one that then had the highest work of separation less the cost of its two cuts, which is the potential's less what the bare slabs gain in DFT. Our DFT code's own optimiser moved every atom of the film, in the joined cell and alone, and the substrate's outer layers in the joined cell. The bare substrate stayed as it was. Band edges are those of the unstrained bulk crystals in HSE06, plus any spin–orbit shift, lined up by the atoms' potentials in each slab's middle, and followed to the interface along any field there. The spin–orbit shifts of InSe and Te₂O₅ are from r²SCAN in VASP. For InSe, VASP's first run ended with a residual of over 0.02 in its density, so the shifts are a second's, which left the kinetic energy's density unmixed.", "check_against_measurements": {"summary": "The valence offsets were compared with published measurements on 103 pairs, whatever face was measured, and the conduction offsets on 40, many of them derived from measured gaps. They were 0.91 and 0.93 eV off (root mean square). Half of the valence offsets were within 0.38 eV, but 19 missed by over 1 eV, and the worst by 3.9 eV. Sorted afterwards, those with a face that is said to be made neutral by a partly filled plane, or with a warning of a field, did no better than predicting no change, and those with a gap of over 6 eV were about 1.2 eV off. The work and the dipole are unchecked. About a fifth of the library was added after this comparison: most of its magnets, ordered alloys and semimetals, every crystal of over 24 atoms, and those with Pr, Nd or a noble gas.", "properties": {"valence offset": {"bar": "missed, with a mean error in a change of 0.92 eV, against a bar of 0.35 and 1.76 for predicting no change", "least_change_taken_as_resolved": "0.95 eV"}, "conduction offset": {"bar": "missed, with a mean error in a change of 0.70 eV, against a bar of 0.35 and 1.42 for predicting no change", "least_change_taken_as_resolved": "0.95 eV"}}}, "warnings": ["Nothing tests how far the two crystals would react in time, or whether this interface could be grown. Other faces, endings or oxygen contents can give very different values."], "caution": "Some of these results are doubtful; see the notes after them.", "substrate": {"formula": "InSe", "space_group": "P-6m2", "lattice_lengths_A": [4.026, 4.026, 16.891], "face": "(0001)", "cells_in_the_ending": 1, "outer_planes_before_relaxing": "Se, In at 1.3 Å", "on_the_relaxed_bare_face": "each element's outermost atom lies at a depth of 0.0 Å for Se and 1.3 Å for In", "hse06_gap_eV": 1.11, "r2scan_rvv10_gap_without_spin_orbit_coupling_eV": 0.8, "spin_orbit_coupling_included": true, "bare_ionisation_energy_eV": 5.66, "bare_electron_affinity_eV": 4.56}, "film": {"formula": "Te2O5", "space_group": "P2_1", "lattice_lengths_A": [5.371, 4.681, 7.903], "face": "(001)", "cells_in_the_ending": 1, "outer_planes_before_relaxing": "O, Te at 0.8 Å, O₂ at 2.1 Å, O₂ at 3.0 Å (the cut goes through a plane of O₂, and leaves it partly filled, with O)", "on_the_relaxed_bare_face": "each element's outermost atom lies at a depth of 0.0 Å for O and 0.7 Å for Te", "note": "The lattice lengths are the unstrained crystal's, and the bare levels the strained film's.", "hse06_gap_eV": 3.33, "r2scan_rvv10_gap_without_spin_orbit_coupling_eV": 2.56, "spin_orbit_coupling_included": true, "bare_ionisation_energy_eV": 8.09, "bare_electron_affinity_eV": 4.76}, "fit": "4 cells of Te₂O₅(001) on 7 of InSe(0001), with [1-20] along [5-4-10], in 98.3 Å² and 280 atoms; the film is strained by −0.8% and −1.5% in the plane, and started at −1.0% along its normal", "values": {"valence_offset_eV": -2.36, "conduction_offset_eV": -0.14, "work_of_separation_J_per_m2": 0.21, "shortest_distance_across_A": 3.05, "interface_dipole_eV": 0.06, "alignment": "between types I and II, as the two conduction edges are nearly level"}, "standard_errors": {}, "definitions": {"valence_offset_eV": "The film's valence edge less the substrate's.", "conduction_offset_eV": "The film's conduction edge less the substrate's.", "work_of_separation_J_per_m2": "The energy to part the interface into two relaxed slabs, with the film still strained.", "shortest_distance_across_A": "The shortest distance between an atom of the substrate and one of the film.", "interface_dipole_eV": "How far joining raises the film's levels against the substrate's, from where a common vacuum level puts them."}, "search": ["the learned potential PET-MAD, with D3's dispersion, relaxed 32 placings, and has a work of separation of 0.26 J/m² for this one", "InSe ends, before relaxing and in one cell of its face, in Se, In at 1.3 Å", "Te₂O₅ ends, before relaxing and in one cell of its face, in O, Te at 0.8 Å, O₂ at 2.1 Å, O₂ at 3.0 Å (the cut goes through a plane of O₂, and leaves it partly filled, with O)", "Te₂O₅ is chiral, and the search may have laid it in either hand"], "other_endings": [], "bonding": "shortest distance across 3.05 Å (O–Se, the film's atom first); contacts within 1.17 times their covalent radii and 0.7 Å of both atoms' shortest: none", "structure": {"cell_A": [[-2.013, 10.46, 0.0], [-8.052, -6.973, 0.0], [0.0, 0.0, 69.12]], "symbols": "Se In In Se Se In In Se Se In In Se Se In In Se Se In In Se Se In In Se Se In In Se Se In In Se Se In In Se Se In In Se Se In In Se Se In In Se Se In In Se Se In In Se Se In In Se Se In In Se Se In In Se Se In In Se Se In In Se Se In In Se Se In In Se Se In In Se Se In In Se Se In In Se Se In In Se Se In In Se Se In In Se Se In In Se O Te O O O O Te Te O O O O Te O O Te O O O O Te Te O O O O Te O O Te O O O O Te Te O O O O Te O O Te O O O O Te Te O O O O Te O O Te O O O O Te Te O O O O Te O O Te O O O O Te Te O O O O Te O O Te O O O O Te Te O O O O Te O O Te O O O O Te Te O O O O Te O O Te O O O O Te Te O O O O Te O O Te O O O O Te Te O O O O Te O O Te O O O O Te Te O O O O Te O O Te O O O O Te Te O O O O Te O", "substrate_atoms": 112, "positions_from_the_learned_potential_A": [[-6.03, -3.48, 6.56], [-6.03, -1.16, 7.83], [-6.04, -1.16, 10.62], [-6.04, -3.49, 11.89], [-4.03, -2.32, 15.01], [-6.04, -3.49, 16.28], [-6.04, -3.49, 19.06], [-4.03, -2.32, 20.33], [-6.04, -3.49, 23.45], [-6.04, -1.16, 24.72], [-6.04, -1.16, 27.51], [-6.04, -3.49, 28.78], [-4.03, -2.32, 31.9], [-6.03, -3.48, 33.19], [-6.02, -3.46, 36.0], [-4.0, -2.31, 37.26], [-8.05, 0.01, 6.56], [-8.05, 2.33, 7.83], [-8.05, 2.32, 10.62], [-8.05, -0.0, 11.89], [-6.04, 1.16, 15.01], [-8.05, -0.0, 16.28], [-8.05, -0.0, 19.06], [-6.04, 1.16, 20.33], [-8.05, -0.0, 23.45], [-8.05, 2.32, 24.72], [-8.05, 2.32, 27.51], [-8.05, -0.0, 28.78], [-6.04, 1.16, 31.9], [-8.06, -0.0, 33.16], [-8.06, -0.04, 35.94], [-6.07, 1.13, 37.16], [-4.02, 0.01, 6.56], [-4.02, 2.33, 7.83], [-4.03, 2.32, 10.62], [-4.03, -0.0, 11.89], [-2.01, 1.16, 15.01], [-4.03, -0.0, 16.28], [-4.03, -0.0, 19.06], [-2.01, 1.16, 20.33], [-4.03, -0.0, 23.45], [-4.03, 2.32, 24.72], [-4.03, 2.32, 27.51], [-4.03, -0.0, 28.78], [-2.01, 1.16, 31.9], [-4.02, -0.0, 33.18], [-4.02, -0.01, 35.98], [-2.03, 1.17, 37.23], [-6.03, 3.49, 6.56], [-6.03, 5.82, 7.83], [-6.04, 5.81, 10.62], [-6.04, 3.49, 11.89], [-4.03, 4.65, 15.01], [-6.04, 3.49, 16.28], [-6.04, 3.49, 19.06], [-4.03, 4.65, 20.33], [-6.04, 3.49, 23.45], [-6.04, 5.81, 24.72], [-6.04, 5.81, 27.51], [-6.04, 3.49, 28.78], [-4.03, 4.65, 31.9], [-6.04, 3.49, 33.17], [-6.03, 3.47, 35.96], [-4.01, 4.64, 37.16], [-8.05, -6.97, 6.56], [-8.05, -4.64, 7.83], [-8.05, -4.65, 10.62], [0.0, 0.0, 11.89], [-8.05, 4.65, 15.01], [0.0, 0.0, 16.28], [0.0, 0.0, 19.06], [-8.05, 4.65, 20.33], [0.0, 0.0, 23.45], [-8.05, -4.65, 24.72], [-8.05, -4.65, 27.51], [0.0, 0.0, 28.78], [-8.05, 4.65, 31.9], [-8.05, -6.97, 33.19], [-8.04, -6.94, 36.01], [-8.01, 4.68, 37.23], [-2.01, 3.49, 6.56], [-2.01, 5.82, 7.83], [-2.01, 5.81, 10.62], [-2.01, 3.49, 11.89], [-8.05, -2.32, 15.01], [-2.01, 3.49, 16.28], [-2.01, 3.49, 19.06], [-8.05, -2.32, 20.33], [-2.01, 3.49, 23.45], [-2.01, 5.81, 24.72], [-2.01, 5.81, 27.51], [-2.01, 3.49, 28.78], [-8.05, -2.32, 31.9], [-2.02, 3.48, 33.15], [-2.02, 3.46, 35.92], [-8.1, -2.36, 37.2], [-4.02, 6.98, 6.56], [-2.01, -1.16, 7.83], [-2.01, -1.16, 10.62], [-4.03, 6.97, 11.89], [-2.01, 8.14, 15.01], [-4.03, 6.97, 16.28], [-4.03, 6.97, 19.06], [-2.01, 8.14, 20.33], [-4.03, 6.97, 23.45], [-2.01, -1.16, 24.72], [-2.01, -1.16, 27.51], [-4.03, 6.97, 28.78], [-2.01, 8.14, 31.9], [-4.02, 6.98, 33.19], [-4.02, 7.0, 35.99], [-1.98, 8.16, 37.2], [-3.81, 4.39, 62.56], [-2.9, 5.68, 61.7], [-1.79, 4.64, 60.47], [-7.25, -2.74, 60.31], [-3.81, 3.17, 59.53], [-1.32, 2.25, 59.49], [-2.14, 3.82, 58.79], [-0.39, 0.8, 58.64], [-8.56, -2.56, 57.95], [-3.01, 5.32, 57.93], [-2.52, 2.92, 57.13], [-8.2, -5.36, 56.97], [-3.57, 3.74, 55.73], [-3.89, 2.05, 54.93], [-1.74, 3.7, 54.79], [-8.92, -1.79, 54.01], [-7.91, -3.1, 52.83], [-2.26, 5.19, 52.66], [-1.87, 2.38, 51.91], [-4.42, 3.23, 51.87], [-8.25, -3.91, 51.18], [-3.5, 1.78, 51.02], [-3.61, 5.39, 50.34], [-1.08, 4.56, 50.33], [-0.64, 2.14, 49.56], [-3.24, 2.69, 49.42], [-1.63, 3.06, 48.18], [-1.95, 1.38, 47.38], [-7.85, -3.95, 47.24], [-6.98, -2.46, 46.46], [-2.93, 4.98, 45.24], [-8.31, -2.44, 45.06], [-7.96, -5.2, 44.27], [-2.45, 2.58, 44.25], [-3.25, 4.18, 43.56], [-1.52, 1.12, 43.42], [-1.62, 4.73, 42.71], [-4.12, 5.69, 42.68], [-3.59, 3.28, 41.89], [-1.29, 2.0, 41.74], [-4.8, 3.95, 40.53], [-4.83, 2.4, 39.61], [-5.32, 0.04, 62.56], [-4.41, 1.33, 61.7], [-3.3, 0.28, 60.47], [-0.71, -0.12, 60.31], [-5.32, -1.19, 59.53], [-2.83, -2.1, 59.49], [-3.65, -0.54, 58.79], [-3.91, 6.9, 58.64], [-2.02, 0.05, 57.95], [-4.52, 0.96, 57.93], [-4.03, -1.44, 57.13], [-3.67, 7.72, 56.97], [-5.08, -0.62, 55.73], [-5.4, -2.31, 54.93], [-3.25, -0.66, 54.79], [-2.37, 0.83, 54.01], [-1.37, -0.48, 52.83], [-3.77, 0.84, 52.66], [-3.38, -1.98, 51.91], [-5.93, -1.13, 51.87], [-1.71, -1.3, 51.18], [-5.01, -2.58, 51.02], [-5.12, 1.03, 50.34], [-2.59, 0.2, 50.33], [-4.17, 8.24, 49.56], [-4.75, -1.67, 49.42], [-3.14, -1.29, 48.18], [-3.46, -2.98, 47.38], [-3.32, 9.13, 47.24], [-0.43, 0.16, 46.46], [-4.45, 0.61, 45.23], [-1.77, 0.17, 45.07], [-3.43, 7.87, 44.26], [-3.97, -1.78, 44.24], [-4.76, -0.18, 43.55], [-5.05, 7.22, 43.42], [-3.13, 0.39, 42.71], [-5.62, 1.35, 42.7], [-5.11, -1.02, 41.85], [-2.82, -2.36, 41.75], [-6.32, -0.2, 40.55], [-6.25, -1.6, 39.42], [-2.3, 8.75, 62.56], [-9.45, 3.07, 61.7], [-8.33, 2.03, 60.47], [-5.74, 1.62, 60.31], [-2.3, 7.53, 59.53], [-7.86, -0.36, 59.49], [-8.68, 1.2, 58.79], [-6.93, -1.82, 58.64], [-7.06, 1.8, 57.95], [-9.56, 2.71, 57.93], [-9.07, 0.3, 57.13], [-6.69, -1.0, 56.97], [-2.06, 8.09, 55.73], [-2.38, 6.41, 54.93], [-8.28, 1.08, 54.79], [-7.41, 2.57, 54.01], [-6.4, 1.26, 52.83], [-8.8, 2.58, 52.66], [-8.41, -0.24, 51.91], [-2.91, 7.59, 51.87], [-6.74, 0.44, 51.18], [-1.99, 6.13, 51.02], [-2.1, 9.75, 50.34], [-7.62, 1.95, 50.33], [-7.19, -0.47, 49.56], [-1.73, 7.05, 49.42], [-8.17, 0.45, 48.18], [-8.49, -1.23, 47.38], [-6.34, 0.41, 47.24], [-5.47, 1.9, 46.46], [-9.48, 2.36, 45.22], [-6.81, 1.92, 45.07], [-6.45, -0.84, 44.25], [-8.99, -0.03, 44.23], [-1.75, 8.54, 43.54], [-8.06, -1.5, 43.4], [-8.16, 2.11, 42.71], [-0.6, -0.41, 42.67], [-2.09, 7.64, 41.86], [-7.85, -0.67, 41.7], [-3.35, 8.2, 40.49], [-3.48, 6.59, 39.67], [-6.83, -4.32, 62.56], [-5.92, -3.03, 61.7], [-4.81, -4.07, 60.47], [-4.23, 5.98, 60.31], [-6.83, -5.55, 59.53], [-6.35, 4.0, 59.49], [-7.17, 5.56, 58.79], [-5.42, 2.54, 58.64], [-5.55, 6.16, 57.95], [-6.03, -3.39, 57.93], [-7.56, 4.66, 57.13], [-5.18, 3.36, 56.97], [-6.59, -4.98, 55.73], [-8.92, 3.8, 54.93], [-6.77, 5.44, 54.79], [-5.9, 6.93, 54.01], [-4.89, 5.62, 52.83], [-5.28, -3.52, 52.66], [-6.9, 4.12, 51.91], [-7.44, -5.49, 51.87], [-5.23, 4.8, 51.18], [-8.53, 3.52, 51.02], [-6.63, -3.32, 50.34], [-6.11, 6.3, 50.33], [-5.68, 3.88, 49.56], [-8.28, 4.43, 49.42], [-6.66, 4.81, 48.18], [-6.98, 3.12, 47.38], [-4.83, 4.77, 47.24], [-3.96, 6.26, 46.46], [-5.95, -3.74, 45.22], [-5.3, 6.27, 45.07], [-4.94, 3.52, 44.28], [-7.49, 4.33, 44.26], [-6.28, -4.53, 43.55], [-6.56, 2.88, 43.43], [-4.64, -3.99, 42.71], [-7.14, -3.04, 42.66], [-6.6, -5.48, 41.89], [-6.33, 3.71, 41.73], [-7.84, -4.97, 40.49], [-7.97, -6.6, 39.72]], "relaxed_positions_A": [[-6.03, -3.48, 6.56], [-6.03, -1.16, 7.83], [-6.04, -1.16, 10.62], [-6.04, -3.49, 11.89], [-4.03, -2.32, 15.01], [-6.04, -3.49, 16.28], [-6.04, -3.49, 19.06], [-4.03, -2.32, 20.33], [-6.04, -3.49, 23.45], [-6.04, -1.16, 24.72], [-6.04, -1.16, 27.51], [-6.04, -3.49, 28.78], [-4.03, -2.32, 31.9], [-6.03, -3.48, 33.17], [-6.02, -3.46, 35.98], [-4.0, -2.32, 37.26], [-8.05, 0.01, 6.56], [-8.05, 2.33, 7.83], [-8.05, 2.32, 10.62], [-8.05, 0.0, 11.89], [-6.04, 1.16, 15.01], [-8.05, 0.0, 16.28], [-8.05, 0.0, 19.06], [-6.04, 1.16, 20.33], [-8.05, 0.0, 23.45], [-8.05, 2.32, 24.72], [-8.05, 2.32, 27.51], [-8.05, 0.0, 28.78], [-6.04, 1.16, 31.9], [-8.06, -0.0, 33.14], [-8.06, -0.04, 35.91], [-6.07, 1.13, 37.16], [-4.02, 0.01, 6.56], [-4.02, 2.33, 7.83], [-4.03, 2.32, 10.62], [-4.03, 0.0, 11.89], [-2.01, 1.16, 15.01], [-4.03, 0.0, 16.28], [-4.03, 0.0, 19.06], [-2.01, 1.16, 20.33], [-4.03, 0.0, 23.45], [-4.03, 2.32, 24.72], [-4.03, 2.32, 27.51], [-4.03, 0.0, 28.78], [-2.01, 1.16, 31.9], [-4.02, -0.0, 33.16], [-4.02, -0.02, 35.95], [-2.03, 1.17, 37.23], [-6.03, 3.49, 6.56], [-6.03, 5.82, 7.83], [-6.04, 5.81, 10.62], [-6.04, 3.49, 11.89], [-4.03, 4.65, 15.01], [-6.04, 3.49, 16.28], [-6.04, 3.49, 19.06], [-4.03, 4.65, 20.33], [-6.04, 3.49, 23.45], [-6.04, 5.81, 24.72], [-6.04, 5.81, 27.51], [-6.04, 3.49, 28.78], [-4.03, 4.65, 31.9], [-6.04, 3.49, 33.15], [-6.03, 3.48, 35.94], [-4.01, 4.64, 37.16], [-8.05, -6.97, 6.56], [-8.05, -4.64, 7.83], [-8.05, -4.65, 10.62], [0.0, 0.0, 11.89], [-8.05, 4.65, 15.01], [0.0, 0.0, 16.28], [0.0, 0.0, 19.06], [-8.05, 4.65, 20.33], [0.0, 0.0, 23.45], [-8.05, -4.65, 24.72], [-8.05, -4.65, 27.51], [0.0, 0.0, 28.78], [-8.05, 4.65, 31.9], [-8.05, -6.97, 33.18], [-8.04, -6.93, 35.99], [-8.01, 4.67, 37.23], [-2.01, 3.49, 6.56], [-2.01, 5.82, 7.83], [-2.01, 5.81, 10.62], [-2.01, 3.49, 11.89], [-8.05, -2.32, 15.01], [-2.01, 3.49, 16.28], [-2.01, 3.49, 19.06], [-8.05, -2.32, 20.33], [-2.01, 3.49, 23.45], [-2.01, 5.81, 24.72], [-2.01, 5.81, 27.51], [-2.01, 3.49, 28.78], [-8.05, -2.32, 31.9], [-2.02, 3.48, 33.14], [-2.01, 3.46, 35.9], [-8.1, -2.36, 37.19], [-4.02, 6.98, 6.56], [-2.01, -1.16, 7.83], [-2.01, -1.16, 10.62], [-4.03, 6.97, 11.89], [-2.01, 8.14, 15.01], [-4.03, 6.97, 16.28], [-4.03, 6.97, 19.06], [-2.01, 8.14, 20.33], [-4.03, 6.97, 23.45], [-2.01, -1.16, 24.72], [-2.01, -1.16, 27.51], [-4.03, 6.97, 28.78], [-2.01, 8.14, 31.9], [-4.02, 6.98, 33.17], [-4.02, 7.0, 35.97], [-1.97, 8.15, 37.19], [-3.89, 4.4, 62.61], [-2.95, 5.71, 61.85], [-1.82, 4.76, 60.58], [-7.26, -2.62, 60.46], [-3.8, 3.25, 59.64], [-1.29, 2.37, 59.61], [-2.14, 3.91, 58.92], [-0.4, 0.89, 58.8], [-8.59, -2.42, 58.11], [-3.04, 5.41, 58.09], [-2.52, 3.05, 57.25], [-8.2, -5.26, 57.13], [-3.6, 3.89, 55.9], [-3.88, 2.24, 55.05], [-1.74, 3.94, 54.94], [-8.97, -1.56, 54.11], [-7.94, -2.89, 52.92], [-2.24, 5.4, 52.72], [-1.87, 2.58, 51.95], [-4.38, 3.45, 51.93], [-8.24, -3.7, 51.27], [-3.49, 1.98, 51.07], [-3.62, 5.62, 50.41], [-1.09, 4.75, 50.38], [-0.56, 2.38, 49.61], [-3.23, 2.79, 49.41], [-1.59, 3.2, 48.22], [-1.85, 1.53, 47.39], [-7.78, -3.73, 47.28], [-6.98, -2.26, 46.42], [-2.97, 5.13, 45.21], [-8.34, -2.26, 45.07], [-7.97, -5.08, 44.25], [-2.42, 2.77, 44.23], [-3.28, 4.34, 43.55], [-1.56, 1.27, 43.43], [-1.67, 4.94, 42.72], [-4.19, 5.83, 42.71], [-3.59, 3.45, 41.88], [-1.28, 2.14, 41.76], [-4.83, 4.01, 40.5], [-4.85, 2.4, 39.71], [-5.4, 0.04, 62.61], [-4.46, 1.35, 61.85], [-3.33, 0.4, 60.58], [-0.72, -0.0, 60.46], [-5.31, -1.11, 59.64], [-2.8, -1.98, 59.61], [-3.65, -0.44, 58.92], [-3.92, 6.99, 58.8], [-2.04, 0.19, 58.11], [-4.55, 1.05, 58.09], [-4.03, -1.31, 57.25], [-3.67, 7.81, 57.13], [-5.11, -0.47, 55.9], [-5.39, -2.12, 55.05], [-3.25, -0.41, 54.95], [-2.43, 1.05, 54.11], [-1.4, -0.28, 52.92], [-3.75, 1.04, 52.72], [-3.38, -1.78, 51.96], [-5.89, -0.91, 51.92], [-1.7, -1.08, 51.27], [-5.0, -2.38, 51.07], [-5.13, 1.26, 50.41], [-2.6, 0.39, 50.38], [-4.09, 8.48, 49.61], [-4.73, -1.56, 49.41], [-3.11, -1.15, 48.22], [-3.37, -2.82, 47.39], [-3.24, 9.34, 47.29], [-0.42, 0.34, 46.43], [-4.48, 0.77, 45.22], [-1.79, 0.36, 45.09], [-3.44, 7.99, 44.25], [-3.94, -1.59, 44.24], [-4.79, -0.02, 43.56], [-5.08, 7.37, 43.43], [-3.18, 0.59, 42.73], [-5.69, 1.47, 42.71], [-5.1, -0.9, 41.88], [-2.81, -2.21, 41.78], [-6.32, -0.26, 40.52], [-6.31, -1.8, 39.61], [-2.38, 8.75, 62.61], [-9.49, 3.1, 61.85], [-8.36, 2.14, 60.58], [-5.75, 1.74, 60.46], [-2.29, 7.61, 59.64], [-7.84, -0.24, 59.61], [-8.69, 1.3, 58.92], [-6.94, -1.72, 58.8], [-7.08, 1.94, 58.11], [-9.59, 2.8, 58.09], [-9.06, 0.43, 57.25], [-6.69, -0.9, 57.13], [-2.09, 8.24, 55.9], [-2.37, 6.6, 55.05], [-8.28, 1.33, 54.95], [-7.46, 2.79, 54.11], [-6.43, 1.47, 52.92], [-8.78, 2.78, 52.72], [-8.41, -0.03, 51.96], [-2.87, 7.8, 51.93], [-6.73, 0.66, 51.27], [-1.98, 6.34, 51.07], [-2.11, 9.98, 50.41], [-7.63, 2.14, 50.38], [-7.11, -0.24, 49.61], [-1.72, 7.15, 49.41], [-8.14, 0.59, 48.22], [-8.4, -1.07, 47.38], [-6.27, 0.63, 47.3], [-5.46, 2.1, 46.44], [-9.52, 2.51, 45.19], [-6.83, 2.1, 45.09], [-6.47, -0.72, 44.25], [-8.97, 0.15, 44.21], [-1.78, 8.69, 43.53], [-8.09, -1.34, 43.4], [-8.2, 2.33, 42.72], [-0.67, -0.27, 42.7], [-2.09, 7.8, 41.86], [-7.84, -0.5, 41.74], [-3.37, 8.24, 40.47], [-3.47, 6.58, 39.8], [-6.91, -4.32, 62.61], [-5.97, -3.01, 61.85], [-4.84, -3.96, 60.58], [-4.24, 6.1, 60.46], [-6.82, -5.47, 59.64], [-6.33, 4.12, 59.61], [-7.18, 5.66, 58.92], [-5.43, 2.64, 58.8], [-5.57, 6.3, 58.11], [-6.06, -3.3, 58.09], [-7.56, 4.79, 57.25], [-5.18, 3.45, 57.13], [-6.62, -4.83, 55.9], [-8.91, 3.98, 55.05], [-6.77, 5.69, 54.95], [-5.95, 7.15, 54.11], [-4.92, 5.82, 52.92], [-5.26, -3.32, 52.72], [-6.9, 4.33, 51.96], [-7.4, -5.27, 51.93], [-5.22, 5.02, 51.27], [-8.52, 3.72, 51.07], [-6.64, -3.09, 50.41], [-6.12, 6.5, 50.38], [-5.6, 4.12, 49.61], [-8.26, 4.54, 49.41], [-6.63, 4.95, 48.23], [-6.89, 3.29, 47.39], [-4.75, 4.99, 47.3], [-3.95, 6.45, 46.44], [-6.0, -3.58, 45.2], [-5.32, 6.46, 45.09], [-4.95, 3.64, 44.26], [-7.46, 4.52, 44.24], [-6.31, -4.38, 43.54], [-6.59, 3.02, 43.43], [-4.69, -3.77, 42.72], [-7.2, -2.9, 42.68], [-6.6, -5.3, 41.88], [-6.33, 3.87, 41.76], [-7.87, -4.91, 40.48], [-7.97, -6.57, 39.84]], "largest_force_eV_per_A": 0.019}, "notes_on_the_results": {"warnings": ["Te₂O₅'s bare levels, and so the dipole, are those of its partly filled plane, and may be far from a real surface's. So may the line-up, where the crystals hardly bond.", "The film is thin, and has vacuum above it, so one under an electrode could keep more polarisation. Where the cell is wide enough, it may have lost its field by splitting into columns that are polarised in opposite directions, in a pattern that depends on the cell and can differ between the joined cell and the film alone. The comparison with measurements had nearly rigid films, and doesn't test a freed one."]}, "run_times": ["structure search with the learned potential PET-MAD and D3 (280 atoms): 682 s on 16 vCPUs (Intel Xeon).", "r²SCAN+rVV10 potentials and edges of a bulk crystal in our DFT code, 2 runs (8 to 14 atoms): 7 to 13 s each on 16 vCPUs (AMD EPYC).", "HSE06 band edges of a bulk crystal in our DFT code, 2 runs (8 to 14 atoms): 10 to 17 s each on 16 vCPUs (AMD EPYC).", "r²SCAN+rVV10 relaxation of a slab in our DFT code, 3 runs (112 to 280 atoms): 170 to 4,299 s each on 16 vCPUs (Intel Xeon).", "r²SCAN+rVV10 single point of a slab in our DFT code, 3 runs (112 to 280 atoms): 114 to 773 s each on 16 vCPUs (Intel Xeon).", "r²SCAN+rVV10 single point of a slab in our DFT code, 2 runs (280 atoms): 781 to 956 s each on 16 vCPUs (Intel Xeon).", "r²SCAN+rVV10 single point of a slab in our DFT code, 3 runs (112 to 168 atoms): 97 to 424 s each on 8 vCPUs (AMD EPYC, Intel Xeon).", "potentials and band edges of a bulk crystal in our DFT code, in r²SCAN+rVV10, 2 runs (8 to 14 atoms): 7 to 8 s each on 16 vCPUs (AMD EPYC, Intel Xeon).", "r²SCAN+rVV10 relaxation of a slab in our DFT code, by its own optimiser, 2 runs (168 to 280 atoms): 127 to 811 s each on 32 vCPUs (Intel Xeon).", "HSE06 band edges of InSe, at listed points and over the zone, in our DFT code (8 atoms): 28 s on 16 vCPUs (Intel Xeon).", "HSE06 band edges of Te₂O₅, at listed points and over the zone, in our DFT code (14 atoms): 19 s on 16 vCPUs (AMD EPYC)."]}